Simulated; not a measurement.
{"formula": "Y3ONTe2", "space_group": "Pnma", "property": "band gap", "method": {"name": "HSE06, without phonons or spin–orbit coupling, but for the values that name the coupling", "program": "dft", "known_error": "In our tests on 150 semiconductors to which it gave 1 to 4 eV, HSE06 missed the measured gap by 0.3 eV on average, and was up to about 1 eV too narrow in ionic ones."}, "notes": ["HSE06's band edges were sought on its k-mesh, at points where the ground state's bands lie at or near their edges, and where its own levels pointed to a narrower gap. So a place that symmetry doesn't fix is usually taken from those bands, and is only rough.", "The change that spin–orbit coupling makes to the gap is from HSE06 made self-consistent with it.", "In our tests on 16 gaps under 4 eV, HSE06 with the coupling was 0.2 eV narrower than measured on average, and it can be 1 eV narrower in an ionic crystal.", "Coordinates of k are in the reciprocal axes of the conventional cell."], "values": {"band_gap_eV": 1.79, "gap_type": "indirect, but nearly direct", "valence_top_at": "near k = (0, 0, 0.39)", "conduction_bottom_at": "zone-boundary point k = (0.5, 0, 0.5)", "least_direct_gap_eV": 1.81, "least_direct_gap_at": "near k = (0.22, 0, 0.33)", "band_gap_with_spin_orbit_eV": 1.72, "least_direct_gap_with_spin_orbit_eV": 1.74}, "structure": {"cell": {"a": 13.313, "b": 4.056, "c": 12.116}, "sites": [["Y", "4c", 0.0199, 0.25, 0.1193], ["Y", "4c", 0.1881, 0.25, 0.853], ["Y", "4c", 0.395, 0.25, 0.1164], ["O", "4c", 0.04, 0.25, 0.9336], ["N", "4c", 0.3688, 0.25, 0.2902], ["Te", "4c", 0.2718, 0.25, 0.5724], ["Te", "4c", 0.4328, 0.25, 0.8491]], "relaxed_in": "r²SCAN", "starting_structure": "a guess, made by putting other elements into another crystal's structure, and relaxing or resizing it with learned potentials"}, "ground_state": {"method": "r²SCAN", "program": "dft", "energy_above_hull_meV_per_atom": 0, "band_gap_eV": 1.44, "band_gap_with_spin_orbit_eV": 1.37, "magnetic_order": "none"}, "notes_on_the_results": {"notes": ["At their nearest, the two edges' k-points lie 0.24 Å⁻¹ apart."]}, "run_times": {"this_property": ["HSE06 single point with band energies (28 atoms, 24 k-points, bands at 4 k-points): 40 s on 32 vCPUs (AMD EPYC).", "HSE06 single point with band energies (28 atoms, 6 k-points, bands at 4 k-points): 27 s on 16 vCPUs (AMD EPYC).", "HSE06+SOC single point with band energies (28 atoms, 6 k-points, bands at 4 k-points): 1.8 min on 32 vCPUs (AMD EPYC).", "Together these used 85 vCPU-minutes."]}}